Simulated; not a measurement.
{"material": "F-43m HoNiSb(110) on F-43m InSb(110)", "family": "junctions of semiconductors and insulators", "design": {"substrate": "InSb", "film": "HoNiSb", "fit": 1}, "method": "One abrupt interface between two stoichiometric slabs in vacuum, at 0 K, with the film strained to the substrate. Indices are on the axes of each space group's standard setting. Each crystal was relaxed beforehand in r²SCAN+rVV10 in VASP. The learned potential PET-MAD ranked its faces and endings, and with D3 chose the arrangement, and but for magnetic metals and some other magnets set the film's thinning and inner displacements and each slab's far face, which DFT holds as they are. r²SCAN+rVV10 in our DFT code (PAW, 480 eV, dipole correction) relaxed up to 6 Å on each side of the interface, and the same atoms of each slab alone, for up to three pairs of endings. The values are those of the pair with the highest work of separation less the cost of its two cuts, which is the potential's less what the bare slabs gain in DFT. Band edges are those of the unstrained bulk crystals in HSE06, plus any spin–orbit shift from r²SCAN in VASP, lined up by the atoms' potentials in each slab's middle, and followed to the interface along any field there.", "check_against_measurements": {"summary": "The valence offsets were compared with published measurements on 103 pairs, whatever face was measured, and the conduction offsets on 40, many of them derived from measured gaps. They were 0.91 and 0.93 eV off (root mean square). Half of the valence offsets were within 0.38 eV, but 19 missed by over 1 eV, and the worst by 3.9 eV. Sorted afterwards, those with a face that is said to be made neutral by a partly filled plane, or with a warning of a field, did no better than predicting no change, and those with a gap of over 6 eV were about 1.2 eV off. The work and the dipole are unchecked. About a fifth of the library was added after this comparison: most of its magnets, ordered alloys and semimetals, every crystal of over 24 atoms, and those with Pr, Nd or a noble gas.", "properties": {"valence offset": {"bar": "missed, with a mean error in a change of 0.92 eV, against a bar of 0.35 and 1.76 for predicting no change", "least_change_taken_as_resolved": "0.95 eV"}, "conduction offset": {"bar": "missed, with a mean error in a change of 0.70 eV, against a bar of 0.35 and 1.42 for predicting no change", "least_change_taken_as_resolved": "0.95 eV"}}}, "known_limit": "Where our DFT code holds a lanthanide's 4f shell in the core, it uses pslibrary's PAW files with an added f projector. That projector was set by agreement with VASP, so a repeat in VASP isn't wholly independent. Our DFT code often warns that a k-mesh, which is shifted off Γ, lacks the crystal's symmetry. For 107 bulk crystals with that warning, the HSE06 gaps were within 0.1 eV of VASP's. Its effect on the slabs is untested.", "warnings": ["The 4f electrons of Ho are held in the core, as for a trivalent atom, by pslibrary's PAW files with an added f projector that was set by agreement with VASP.", "Nothing tests how far the two crystals would react in time, or whether this interface could be grown. Other faces, endings or oxygen contents can give very different values."], "caution": "Some of these results are doubtful; see the notes after them.", "substrate": {"formula": "InSb", "space_group": "F-43m", "lattice_lengths_A": [6.528, 6.528, 6.528], "face": "(110)", "cells_in_the_ending": 1, "outer_planes_before_relaxing": "InSb, InSb at 2.3 Å", "on_the_relaxed_bare_face": "each element's outermost atom lies at a depth of 0.0 Å for Sb and 0.8 Å for In", "hse06_gap_eV": 0.09, "r2scan_rvv10_gap_without_spin_orbit_coupling_eV": 0.09, "spin_orbit_coupling_included": true, "bare_ionisation_energy_eV": 4.59, "bare_electron_affinity_eV": 4.51}, "film": {"formula": "HoNiSb", "space_group": "F-43m", "lattice_lengths_A": [6.273, 6.273, 6.273], "face": "(110)", "cells_in_the_ending": 1, "outer_planes_before_relaxing": "HoNiSb, HoNiSb at 2.2 Å", "on_the_relaxed_bare_face": "each element's outermost atom lies at a depth of 0.0 Å for Sb, 0.1 Å for Ho and 0.3 Å for Ni", "note": "The lattice lengths are the unstrained crystal's, and the bare levels the strained film's.", "hse06_gap_eV": 0.41, "r2scan_rvv10_gap_without_spin_orbit_coupling_eV": 0.39, "spin_orbit_coupling_included": true, "bare_ionisation_energy_eV": 4.01, "bare_electron_affinity_eV": 3.6}, "fit": "1 cell of HoNiSb(110) on 1 of InSb(110), with [1-10] along [1-10], in 30.1 Å² and 50 atoms; the film is strained by +4.1% and +4.1% in the plane and −2.5% along its normal", "values": {"valence_offset_eV": 0.22, "conduction_offset_eV": 0.54, "work_of_separation_J_per_m2": 1.75, "shortest_distance_across_A": 2.63, "interface_dipole_eV": -0.36, "alignment": "a broken gap (type III), with the lower conduction edge in InSb and the higher valence edge in HoNiSb"}, "standard_errors": {"valence_offset_eV": 0.2, "conduction_offset_eV": 0.2, "interface_dipole_eV": 0.2}, "definitions": {"valence_offset_eV": "The film's valence edge less the substrate's.", "conduction_offset_eV": "The film's conduction edge less the substrate's.", "work_of_separation_J_per_m2": "The energy to part the interface into two relaxed slabs, with the film still strained.", "shortest_distance_across_A": "The shortest distance between an atom of the substrate and one of the film.", "interface_dipole_eV": "How far joining raises the film's levels against the substrate's, from where a common vacuum level puts them.", "standard_errors": "Rough allowances for tied endings, a field in a slab, charge in r²SCAN's bands or a semimetal's gap on the k-mesh. They aren't statistical, and leave out the method's own error."}, "search": ["the learned potential PET-MAD, with D3's dispersion, relaxed 32 placings, and has a work of separation of 1.73 J/m² for this one", "InSb ends, before relaxing and in one cell of its face, in InSb, InSb at 2.3 Å", "HoNiSb ends, before relaxing and in one cell of its face, in HoNiSb, HoNiSb at 2.2 Å", "the potential has no spin, and was given Y in place of Ho"], "other_endings": [], "bonding": "shortest distance across 2.63 Å (Ni–Sb, the film's atom first); contacts within 1.17 times their covalent radii and 0.7 Å of both atoms' shortest: Ni–Sb 3.3 per nm² at 2.63 Å, Sb–In 3.3 per nm² at 2.89 Å, Ho–In 3.3 per nm² at 3.09 Å, Ho–Sb 6.6 per nm² at 3.17 Å", "structure": {"cell_A": [[4.616, 0.0, 0.0], [0.0, 6.528, 0.0], [0.0, 0.0, 56.0]], "symbols": "In Sb In Sb In Sb In Sb In Sb In Sb In Sb In Sb In Sb In Sb Ho Ni Sb Ho Ni Sb Ho Ni Sb Ho Ni Sb Ho Ni Sb Ho Ni Sb Ho Ni Sb Ho Ni Sb Ho Ni Sb Ho Ni Sb", "substrate_atoms": 20, "positions_from_the_learned_potential_A": [[2.3, 3.73, 7.34], [0.0, 5.1, 6.52], [0.01, 6.47, 9.02], [2.31, 1.58, 9.12], [2.31, 3.26, 11.39], [0.0, 4.9, 11.39], [0.0, 0.0, 13.7], [2.31, 1.63, 13.7], [2.31, 3.26, 16.01], [0.0, 4.9, 16.01], [0.0, 0.0, 18.32], [2.31, 1.63, 18.32], [2.31, 3.26, 20.62], [0.0, 4.9, 20.62], [0.0, 0.0, 22.93], [2.31, 1.63, 22.93], [2.31, 3.2, 25.27], [0.0, 4.82, 25.16], [4.61, 6.41, 27.42], [2.31, 1.79, 27.73], [2.32, 5.0, 49.41], [0.01, 0.16, 49.23], [2.32, 1.67, 49.48], [0.02, 1.77, 47.23], [2.32, 3.37, 47.25], [0.01, 4.99, 47.25], [2.32, 5.02, 45.05], [0.01, 0.08, 45.05], [2.32, 1.73, 45.05], [0.01, 1.76, 42.89], [2.32, 3.35, 42.89], [0.01, 4.99, 42.88], [2.32, 5.02, 40.72], [0.01, 0.08, 40.72], [2.32, 1.73, 40.72], [0.01, 1.76, 38.56], [2.32, 3.35, 38.56], [0.01, 4.99, 38.56], [2.32, 5.02, 36.4], [0.01, 0.08, 36.4], [2.32, 1.73, 36.4], [0.01, 1.76, 34.22], [2.32, 3.34, 34.23], [0.01, 4.99, 34.22], [2.32, 5.04, 32.04], [0.01, 0.07, 32.04], [2.32, 1.75, 32.05], [0.01, 1.75, 29.9], [2.32, 3.35, 29.88], [0.01, 4.88, 29.89]], "relaxed_positions_A": [[2.3, 3.73, 7.34], [0.0, 5.1, 6.52], [0.01, 6.47, 9.02], [2.31, 1.58, 9.12], [2.31, 3.26, 11.39], [0.0, 4.9, 11.39], [0.0, 0.0, 13.7], [2.31, 1.63, 13.7], [2.31, 3.26, 16.01], [0.0, 4.9, 16.01], [0.0, 0.0, 18.32], [2.31, 1.63, 18.32], [2.31, 3.26, 20.62], [0.0, 4.9, 20.62], [0.0, 0.0, 22.93], [2.31, 1.63, 22.93], [2.31, 3.2, 25.3], [0.0, 4.84, 25.18], [4.62, 6.42, 27.46], [2.31, 1.8, 27.75], [2.31, 4.98, 49.35], [0.01, 0.13, 49.18], [2.32, 1.64, 49.43], [0.01, 1.75, 47.18], [2.32, 3.35, 47.2], [0.01, 4.96, 47.2], [2.32, 5.0, 45.0], [0.01, 0.06, 45.0], [2.32, 1.71, 45.0], [0.01, 1.74, 42.83], [2.32, 3.32, 42.83], [0.01, 4.97, 42.83], [2.32, 5.0, 40.67], [0.01, 0.06, 40.67], [2.32, 1.71, 40.67], [0.01, 1.74, 38.51], [2.32, 3.32, 38.51], [0.01, 4.97, 38.51], [2.32, 5.0, 36.35], [0.01, 0.06, 36.35], [2.32, 1.71, 36.35], [0.01, 1.74, 34.2], [2.32, 3.32, 34.2], [0.01, 4.97, 34.19], [2.32, 5.0, 32.03], [0.01, 0.06, 32.03], [2.32, 1.71, 32.05], [0.01, 1.74, 29.93], [2.31, 3.28, 29.93], [0.01, 4.87, 29.9]], "largest_force_eV_per_A": 0.019}, "notes_on_the_results": {"warnings": ["r²SCAN inverts InSb's bands, at least with spin–orbit coupling, so its shifts are those of its p and s levels at Γ, which were told apart once beforehand. Its edges are less sure for that.", "In the slab of HoNiSb, the elements' potentials have shifted from the bulk's by amounts that differ by 0.48 eV, and their mean places its edges.", "In r²SCAN's narrower gaps the two crystals' bands overlap, so charge that passes between them may make the offsets too small."]}, "run_times": ["structure search with the learned potential PET-MAD and D3 (50 atoms): 142 s on 16 vCPUs (AMD EPYC).", "r²SCAN+rVV10 potentials and edges of a bulk crystal in our DFT code, 2 runs (2 to 3 atoms): 5 to 6 s each on 16 vCPUs (AMD EPYC).", "HSE06 band edges of a bulk crystal in our DFT code (2 atoms): 6 s on 16 vCPUs (AMD EPYC).", "HSE06 band edges of a bulk crystal in our DFT code (3 atoms): 23 s on 16 vCPUs (AMD EPYC).", "r²SCAN+rVV10 relaxation of a slab in our DFT code, 3 runs (20 to 50 atoms): 27 to 265 s each on 16 vCPUs (AMD EPYC, Intel Xeon).", "r²SCAN+rVV10 single point of a slab in our DFT code, 3 runs (20 to 50 atoms): 29 to 119 s each on 16 vCPUs (AMD EPYC)."]}